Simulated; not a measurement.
{"formula": "Bi6MgO4(AsO4)4", "space_group": "P-1", "property": "band gap", "method": {"name": "HSE06, without phonons or spin–orbit coupling, but for the values that name the coupling", "program": "dft", "known_error": "In our tests on 56 compounds of Tl, Pb or Bi, HSE06 without spin–orbit coupling missed the measured gap by 0.5 eV on average, and was usually too wide."}, "notes": ["HSE06's band edges were sought on its k-mesh, at points where the ground state's bands lie at or near their edges, and where its own levels pointed to a narrower gap. So a place that symmetry doesn't fix is usually taken from those bands, and is only rough.", "The change that spin–orbit coupling makes to the gap is from HSE06 made self-consistent with it.", "HSE06's band edges weren't searched for again with the coupling, so its gap with that may really be narrower.", "In our tests on 16 gaps under 4 eV, HSE06 with the coupling was 0.2 eV narrower than measured on average, and it can be 1 eV narrower in an ionic crystal.", "Coordinates of k are in the reciprocal axes of the conventional cell."], "caution": "The crystal's structure or ground state is in some doubt; see the notes after the results.", "values": {"band_gap_eV": 4.71, "gap_type": "indirect", "valence_top_at": "Γ", "conduction_bottom_at": "near k = (0.45, 0.09, −0.04)", "least_direct_gap_eV": 4.82, "least_direct_gap_at": "near k = (−0.49, 0.22, 0.12)", "band_gap_with_spin_orbit_eV": 4.29, "least_direct_gap_with_spin_orbit_eV": 4.38}, "structure": {"cell": {"a": 7.011, "b": 7.746, "c": 9.523, "alpha": 105.96, "beta": 94.47, "gamma": 113.87}, "sites": [["Bi", "2i", 0.1948, 0.7, 0.675], ["Bi", "2i", 0.3505, 0.1369, 0.5223], ["Bi", "2i", 0.4244, 0.7895, 0.0723], ["Mg", "1a", 0, 0, 0], ["As", "2i", 0.0578, 0.2562, 0.7743], ["As", "2i", 0.3214, 0.3708, 0.241], ["O", "2i", 0.0707, 0.8175, 0.4057], ["O", "2i", 0.0744, 0.2039, 0.2445], ["O", "2i", 0.1003, 0.8432, 0.1145], ["O", "2i", 0.1638, 0.51, 0.8407], ["O", "2i", 0.2522, 0.1797, 0.7605], ["O", "2i", 0.3213, 0.2662, 0.0586], ["O", "2i", 0.335, 0.6022, 0.2929], ["O", "2i", 0.3494, 0.8984, 0.8891], ["O", "2i", 0.445, 0.9613, 0.6257], ["O", "2i", 0.4774, 0.6218, 0.6435]], "relaxed_in": "r²SCAN", "starting_structure": "a guess, made by putting other elements into another crystal's structure, and relaxing or resizing it with learned potentials"}, "ground_state": {"method": "r²SCAN", "program": "dft", "energy_above_hull_meV_per_atom": 0, "band_gap_eV": 3.9, "band_gap_with_spin_orbit_eV": 3.51, "magnetic_order": "none"}, "notes_on_the_results": {"notes": ["The remaining notes are on the crystal's structure and ground state.", "The ground state's band edges weren't searched for again with spin–orbit coupling, so its gap with that may be too wide."]}, "run_times": {"this_property": ["HSE06 single point with band energies, 2 runs (31 atoms): 28 s (12 k-points, bands at 2 k-points) and 38 s (18 k-points, bands at 9 k-points) on 16 vCPUs (AMD EPYC).", "HSE06+SOC single point with band energies (31 atoms, 12 k-points, bands at 2 k-points): 2.1 min on 32 vCPUs (AMD EPYC).", "Together these used 84 vCPU-minutes."]}}